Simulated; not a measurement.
{"property": "local vibrational modes of a defect", "host": "silicon", "formula": "Si", "defect": "C on a site of Si paired with an interstitial N", "symbol": "C_Si–N_i", "charge": "-1", "space_group_of_the_host": "Fd-3m", "series": ["Local modes of an interstitial N paired with another defect, in silicon", "Local modes of C_Si–N_i in silicon, by charge", "Local modes of C_Si–N_i(-1) across hosts"], "method": "Every value is calculated by DFT, and not measured, in the plane-wave PAW program VASP 6.6.1, and is in the meta-GGA r²SCAN unless it's under another method's name. The cell has 216 sites, on the lattice of r²SCAN in our DFT code, with one mean-value k-point, a cutoff of 500 eV and the PAW files C_GW_new, N_GW_new and Si. Its charge has a uniform background, and its forces no correction for that. Each run began with a rough one in PBEsol, from neutral atoms, whose mismatch in charge can set off a BRMIX warning there. The form and spin that it starts from were the lowest at this charge in HSE06, in a search of many sites, shapes and spins in our DFT code, on an earlier build, in which this charge is stable for some Fermi levels. That leaves out states whose carrier spreads into the host's bands. Such a search misses a lower form in about 4% of cases. r²SCAN relaxed that start, and moved each light atom (N#1 and C#2) by ±0.02 Å along three axes. The other force constants began as the perfect supercell's in r²SCAN, with guessed springs for new bonds. Those that a local mode needs were then calculated, by further moves along it, until at least 95% of it lay along calculated moves. That analysis is by our own code. To compare methods, r²SCAN, the screened hybrid HSE06 and the GGAs PBEsol and RPBE were each set to relax the defect in a cell of 64 sites with one k-point, and to move it there along the highest of those modes, up to three (only the highest of a degenerate set), allowing for a small change in their shape. All keep that one lattice. Each method's own would change its values. There is no dispersion term, spin–orbit coupling, temperature or zero-point expansion of the lattice.", "lab_check": "For modes of heavier atoms, r²SCAN passed a check against 45 measured lines in semiconductors, with none in an oxide. It found no mode for one. Its harmonic values of the rest were 2.0% off on average and 9% at worst, and its changes between defects in one host were 8% off, with the right sign in 269 of the 270 that were over 3%. HSE06 was about 2% off, and PBEsol and RPBE 3 to 4% too low. Over both H and heavier atoms, 45 isotope shifts were 4.6% off. Most of the measured lines were read in abstracts, reviews and tables, and no mode in a gap of the host's bands was among them.", "known_error": "In four defects in silicon, a 2×2×2 k-mesh changed the local modes in this cell by at most 1.3%. But it changed the two of H beside Pt by 6% and 25%, and H beside Ag didn't converge on it, so a defect with a deep level and a soft bond can be much further off. Harder PAW files at 950 eV changed 115 defects' modes by 0.5% on average and 7% at most. Moving every atom changed three defects' by at most 0.2%. A mode near a band's edge can count as local in one cell and not in another, and one can be missed if it's weakly localised, above all in a gap, or if it lies mostly on a displaced neighbour. Under 1,000 cm⁻¹ HSE06's values, which come from its forces, are now and then rough. ", "definitions": "A local mode here lies outside the perfect crystal's phonon bands (over 1% above their top, or in a gap and 2.5% clear of them), and has at least 30% of its kinetic energy on the light atoms and their neighbours. The defect's other atoms may have modes of their own, which are given apart, and only where they were calculated and lie over 2% above the bands. The point group is that of the atoms within about 3 Å of the defect, to 0.05 Å. Modes that it makes degenerate are given as one, at their mean, since the cell's shape and its k-points can split them, and can lower the point group too. Wavenumbers are harmonic unless they're called anharmonic, and are for each element's commonest isotope. Whether a mode shows in infrared absorption or Raman scattering isn't calculated. A light atom's force constants and own wavenumbers are with every other atom held, along its three principal axes, and aren't lines of a spectrum. Its quartiles are those of the wavenumbers among which its kinetic energy along that axis is shared once all atoms move. Inside the host's bands these are rough, since they rest mostly on the perfect crystal's force constants, and are no sharp lines. A small v is a vacancy.", "structure_in_r²SCAN": {"shape": "One N lies between the sites, with 2 Si at 1.63 to 1.64 Å. One C lies on a 4-fold site of Si, with 4 Si at 1.94 to 2.02 Å. Those two atoms are 2.73 Å apart. Of the host's other atoms, these have drawn apart: Si–Si from 2.36 to 3.13 Å.", "point_group": "Cs", "atoms_Å": {"N#1": "0.000 0.000 0.000", "C#2": "-1.927 -0.013 1.927", "Si#3": "-0.811 1.153 0.810", "Si#4": "1.139 -0.341 -1.136", "Si#5": "-3.043 1.115 3.044", "Si#6": "-2.915 -1.198 0.630", "Si#7": "-0.632 -1.200 2.914"}, "largest_force_left_eV/Å": 0.008}, "electrons_in_r²SCAN": {"net_spin_μB": 0, "least_gap_within_one_spin_at_the_k_point_eV": 1.01, "energies_of_other_net_spins_above_it_unrelaxed_with_64_sites_and_one_k_point_eV": {"2 μB": 1.13}}, "top_of_the_host's_phonon_bands_in_r²SCAN": "519 cm⁻¹, from the force constants of a perfect cell of 216 sites.", "local_modes": [{"r²SCAN_wavenumber_cm⁻¹": 1263, "degeneracy": 1, "lies": "143% above the host's phonon bands", "motion": "N#1 moves to and fro between Si#3 and Si#4, lengthening one distance as it shortens the other: an asymmetric stretch.", "shares_of_its_kinetic_energy": {"N#1": 0.81, "Si#3": 0.1, "Si#4": 0.09}, "moves_for_a_longest_of_1": {"N#1": "0.62 -0.49 -0.61", "Si#3": "-0.13 0.18 0.13", "Si#4": "-0.16 0.05 0.16"}, "changes_of_bonds_with_those_moves": {"N#1–Si#3": 1.21, "N#1–Si#4": -1.18}, "direction_of_N#1's_move": "6° from a ⟨111⟩ direction", "isotopes_in_r²SCAN": [{"change": "¹⁵N in place of ¹⁴N at N#1", "wavenumber_cm⁻¹": 1228, "shift_cm⁻¹": -34.4}], "by_method_with_64_sites_and_one_k_point_cm⁻¹": {"r²SCAN": 1279, "HSE06": 1289, "PBEsol": 1203, "RPBE": 1211, "r²SCAN with harder PAW files at 950 eV": 1280}, "methods'_range_as_%_of_their_mean": 6.9}, {"r²SCAN_wavenumber_cm⁻¹": 724, "degeneracy": 1, "lies": "39% above the host's phonon bands", "shares_of_its_kinetic_energy": {"C#2": 0.72, "Si#3": 0.11, "Si#5": 0.07, "N#1": 0.04, "Si#4": 0.03}, "moves_for_a_longest_of_1": {"N#1": "-0.09 -0.18 0.09", "C#2": "0.67 -0.31 -0.67", "Si#3": "-0.17 0.12 0.16", "Si#4": "0.10 -0.03 -0.10", "Si#5": "-0.13 0.11 0.13", "Si#6": "-0.03 0.03 0.05", "Si#7": "-0.05 0.03 0.03"}, "changes_of_bonds_with_those_moves": {"N#1–Si#3": 0.29, "N#1–Si#4": 0.23, "C#2–Si#5": 1.16, "C#2–Si#3": -0.7, "C#2–Si#7": -0.32, "C#2–Si#6": -0.32}, "direction_of_C#2's_move": "18° from a ⟨110⟩ direction", "isotopes_in_r²SCAN": [{"change": "¹⁵N in place of ¹⁴N at N#1", "wavenumber_cm⁻¹": 723, "shift_cm⁻¹": -0.9}, {"change": "¹³C in place of ¹²C at C#2", "wavenumber_cm⁻¹": 705, "shift_cm⁻¹": -19.1}], "by_method_with_64_sites_and_one_k_point_cm⁻¹": {"r²SCAN": 723, "HSE06": 737, "PBEsol": 722, "RPBE": 717, "r²SCAN with harder PAW files at 950 eV": 735}, "methods'_range_as_%_of_their_mean": 2.8}, {"r²SCAN_wavenumber_cm⁻¹": 655, "degeneracy": 1, "lies": "26% above the host's phonon bands", "shares_of_its_kinetic_energy": {"Si#4": 0.38, "Si#3": 0.32, "C#2": 0.13, "N#1": 0.11, "Si#5": 0.03}, "moves_for_a_longest_of_1": {"N#1": "-0.28 -0.64 0.28", "C#2": "-0.56 0.44 0.56", "Si#3": "-0.43 0.70 0.43", "Si#4": "0.70 -0.15 -0.70", "Si#5": "0.19 -0.13 -0.19", "Si#6": "-0.02 -0.06 -0.03", "Si#7": "0.03 -0.06 0.02"}, "changes_of_bonds_with_those_moves": {"N#1–Si#3": 1.09, "N#1–Si#4": 1.26, "C#2–Si#5": -1.2, "C#2–Si#3": 0.31, "C#2–Si#7": 0.41, "C#2–Si#6": 0.41}, "isotopes_in_r²SCAN": [{"change": "¹⁵N in place of ¹⁴N at N#1", "wavenumber_cm⁻¹": 653, "shift_cm⁻¹": -2.4}, {"change": "¹³C in place of ¹²C at C#2", "wavenumber_cm⁻¹": 650, "shift_cm⁻¹": -4.7}], "by_method_with_64_sites_and_one_k_point_cm⁻¹": {"r²SCAN": 655, "HSE06": 664, "PBEsol": 639, "RPBE": 638, "r²SCAN with harder PAW files at 950 eV": 665}, "methods'_range_as_%_of_their_mean": 4.1}, {"r²SCAN_wavenumber_cm⁻¹": 619, "degeneracy": 1, "lies": "19% above the host's phonon bands", "shares_of_its_kinetic_energy": {"C#2": 0.78, "Si#3": 0.11, "Si#5": 0.04, "Si#7": 0.02, "Si#6": 0.02}, "moves_for_a_longest_of_1": {"C#2": "-0.25 -0.94 0.25", "Si#3": "0.11 0.19 -0.11", "Si#5": "-0.03 0.14 0.03", "Si#6": "0.04 0.10 0.00", "Si#7": "0.00 0.10 -0.04"}, "changes_of_bonds_with_those_moves": {"C#2–Si#5": 0.37, "C#2–Si#3": 1.08, "C#2–Si#7": -0.6, "C#2–Si#6": -0.59}, "direction_of_C#2's_move": "21° from a ⟨100⟩ direction", "isotopes_in_r²SCAN": [{"change": "¹³C in place of ¹²C at C#2", "wavenumber_cm⁻¹": 600, "shift_cm⁻¹": -18.8}, {"change": "³⁰Si in place of ²⁸Si at Si#3", "wavenumber_cm⁻¹": 616, "shift_cm⁻¹": -2.3}]}, {"r²SCAN_wavenumber_cm⁻¹": 580, "degeneracy": 1, "lies": "12% above the host's phonon bands", "shares_of_its_kinetic_energy": {"C#2": 0.77, "Si#7": 0.07, "Si#6": 0.07, "Si#5": 0.03, "Si#3": 0.02}, "moves_for_a_longest_of_1": {"C#2": "-0.71 0.00 -0.71", "Si#3": "0.08 0.00 0.08", "Si#5": "0.09 0.00 0.09", "Si#6": "0.13 0.04 0.13", "Si#7": "0.14 -0.04 0.13"}, "changes_of_bonds_with_those_moves": {"C#2–Si#7": 0.98, "C#2–Si#6": -0.98}, "direction_of_C#2's_move": "0° from a ⟨110⟩ direction", "isotopes_in_r²SCAN": [{"change": "¹³C in place of ¹²C at C#2", "wavenumber_cm⁻¹": 563, "shift_cm⁻¹": -17.3}]}], "light_atoms_in_r²SCAN": [{"atom": "N#1", "neighbours_Å": {"Si#3": 1.626, "Si#4": 1.645}, "angle_between_them_°": 147, "principal_axes": [{"axis": "-0.62 0.49 0.62", "force_constant_eV/Å²": 67.1, "own_wavenumber_cm⁻¹": 1141, "quartiles_cm⁻¹": [1260, 1260, 1260]}, {"axis": "-0.35 -0.87 0.35", "force_constant_eV/Å²": 5.61, "own_wavenumber_cm⁻¹": 330, "quartiles_cm⁻¹": [150, 220, 310]}, {"axis": "0.71 0.00 0.71", "force_constant_eV/Å²": 0.82, "own_wavenumber_cm⁻¹": 126, "quartiles_cm⁻¹": [30, 30, 170]}]}, {"atom": "C#2", "neighbours_Å": {"Si#5": 1.94, "Si#3": 1.962, "Si#7": 2.015, "Si#6": 2.016}, "principal_axes": [{"axis": "-0.68 0.28 0.68", "force_constant_eV/Å²": 19.8, "own_wavenumber_cm⁻¹": 670, "quartiles_cm⁻¹": [650, 720, 720]}, {"axis": "-0.19 -0.96 0.20", "force_constant_eV/Å²": 14.2, "own_wavenumber_cm⁻¹": 566, "quartiles_cm⁻¹": [620, 620, 620]}, {"axis": "0.71 0.01 0.71", "force_constant_eV/Å²": 12.5, "own_wavenumber_cm⁻¹": 533, "quartiles_cm⁻¹": [580, 580, 580]}]}], "bonds_by_method_with_64_sites_and_one_k_point_Å": {"mean from N#1 to Si#3 and Si#4": {"r²SCAN": 1.632, "HSE06": 1.63, "PBEsol": 1.654, "RPBE": 1.653, "r²SCAN with harder PAW files at 950 eV": 1.634}, "mean from C#2 to Si#5, Si#3, Si#7 and Si#6": {"r²SCAN": 1.992, "HSE06": 1.987, "PBEsol": 1.981, "RPBE": 1.991, "r²SCAN with harder PAW files at 950 eV": 1.989}}, "host_crystal": {"primitive_cell_Å": ["0.0000 2.7221 -2.7221", "-2.7221 -2.7221 0.0000", "0.0000 2.7221 2.7221"], "supercell_matrices": {"216 sites": [[-3, -6, -3], [-3, 0, 3], [-3, 0, -3]], "64 sites": [[-2, -4, -2], [-2, 0, 2], [-2, 0, -2]]}}, "run_times": ["r²SCAN relaxation, force constants and local modes, in VASP, in the main cell (217 atoms): 5,769 s on 32 vCPUs (Intel Xeon).", "r²SCAN relaxation and displacements, in VASP, in the small cell (65 atoms): 479 s on 16 vCPUs (Intel Xeon).", "HSE06 relaxation and displacements, in VASP, in the small cell (65 atoms): 904 s on 16 vCPUs (AMD EPYC).", "PBEsol relaxation and displacements, in VASP, in the small cell (65 atoms): 155 s on 16 vCPUs (AMD EPYC).", "RPBE relaxation and displacements, in VASP, in the small cell (65 atoms): 157 s on 16 vCPUs (AMD EPYC).", "r²SCAN relaxation and displacements, in VASP, in the small cell, with harder PAW files at 950 eV (65 atoms): 18,666 s on 16 vCPUs (AMD EPYC).", "r²SCAN single point at another spin, in VASP, in the small cell (65 atoms): 82 s on 16 vCPUs (Intel Xeon)."]}